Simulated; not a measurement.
{"material": "I-42m Cu₂HgSiTe₄(001) on I4₁/amd Mg₂NF(001)", "family": "junctions of semiconductors and insulators", "design": {"substrate": "Mg2NF", "film": "Cu2HgSiTe4", "fit": 1}, "method": "One abrupt interface between two stoichiometric slabs in vacuum, at 0 K, with the film strained to the substrate. Indices are on the axes of each space group's standard setting. Each crystal was relaxed beforehand in r²SCAN+rVV10 in VASP. The learned potential PET-MAD ranked its faces and endings, and with D3 chose the arrangement, and but for magnetic metals and some other magnets set the film's thinning and inner displacements and each slab's far face, which DFT holds as they are. r²SCAN+rVV10 in our DFT code (PAW, 480 eV, dipole correction) relaxed up to 6 Å on each side of the interface, and the same atoms of each slab alone, for up to three pairs of endings. The values are those of the pair with the highest work of separation less the cost of its two cuts, which is the potential's less what the bare slabs gain in DFT. Band edges are those of the unstrained bulk crystals in HSE06, plus any spin–orbit shift from r²SCAN in VASP, lined up by the atoms' potentials in each slab's middle, and followed to the interface along any field there.", "check_against_measurements": {"summary": "The valence offsets were compared with published measurements on 103 pairs, whatever face was measured, and the conduction offsets on 40, many of them derived from measured gaps. They were 0.91 and 0.93 eV off (root mean square). Half of the valence offsets were within 0.38 eV, but 19 missed by over 1 eV, and the worst by 3.9 eV. Sorted afterwards, those with a face that is said to be made neutral by a partly filled plane, or with a warning of a field, did no better than predicting no change, and those with a gap of over 6 eV were about 1.2 eV off. The work and the dipole are unchecked. About a fifth of the library was added after this comparison: most of its magnets, ordered alloys and semimetals, every crystal of over 24 atoms, and those with Pr, Nd or a noble gas.", "properties": {"valence offset": {"bar": "missed, with a mean error in a change of 0.92 eV, against a bar of 0.35 and 1.76 for predicting no change", "least_change_taken_as_resolved": "0.95 eV"}, "conduction offset": {"bar": "missed, with a mean error in a change of 0.70 eV, against a bar of 0.35 and 1.42 for predicting no change", "least_change_taken_as_resolved": "0.95 eV"}}}, "warnings": ["Spin–orbit coupling may close or invert Cu₂HgSiTe₄'s gap, which these edges don't allow for, so they may be out by a few tenths of an eV.", "Nothing tests how far the two crystals would react in time, or whether this interface could be grown. Other faces, endings or oxygen contents can give very different values."], "caution": "Some of these results are doubtful; see the notes after them.", "substrate": {"formula": "Mg2NF", "space_group": "I4_1/amd", "lattice_lengths_A": [4.156, 4.156, 9.986], "face": "(001)", "cells_in_the_ending": 1, "outer_planes_before_relaxing": "Mg, NF at 0.4 Å, Mg at 0.7 Å, Mg at 2.5 Å", "on_the_relaxed_bare_face": "each element's outermost atom lies at a depth of 0.0 Å for Mg, 0.1 Å for F and 0.3 Å for N", "hse06_gap_eV": 3.67, "r2scan_rvv10_gap_without_spin_orbit_coupling_eV": 2.93, "spin_orbit_coupling_included": false, "bare_ionisation_energy_eV": 4.92, "bare_electron_affinity_eV": 1.25}, "film": {"formula": "Cu2HgSiTe4", "space_group": "I-42m", "lattice_lengths_A": [6.121, 6.121, 11.793], "face": "(001)", "cells_in_the_ending": 1, "outer_planes_before_relaxing": "Cu, Te₂ at 1.4 Å, HgSi at 2.9 Å (the cut goes through a plane of Cu₂, and leaves it partly filled, with Cu)", "on_the_relaxed_bare_face": "each element's outermost atom lies at a depth of 0.0 Å for Cu, 0.1 Å for Te, 1.6 Å for Hg and 1.8 Å for Si", "note": "The lattice lengths are the unstrained crystal's, and the bare levels the strained film's.", "hse06_gap_eV": 0.69, "r2scan_rvv10_gap_without_spin_orbit_coupling_eV": 0.3, "spin_orbit_coupling_included": true, "bare_ionisation_energy_eV": 4.7, "bare_electron_affinity_eV": 4.01}, "fit": "1 cell of Cu₂HgSiTe₄(001) on 2 of Mg₂NF(001), with [100] along [110], in 34.5 Å² and 96 atoms; the film is strained by −4.0% and −4.0% in the plane and +5.3% along its normal", "values": {"valence_offset_eV": 1.3, "conduction_offset_eV": -1.68, "work_of_separation_J_per_m2": 0.91, "shortest_distance_across_A": 1.96, "interface_dipole_eV": 1.08, "alignment": "straddling (type I), with the lower conduction edge in Cu₂HgSiTe₄ and the higher valence edge in Cu₂HgSiTe₄"}, "standard_errors": {}, "definitions": {"valence_offset_eV": "The film's valence edge less the substrate's.", "conduction_offset_eV": "The film's conduction edge less the substrate's.", "work_of_separation_J_per_m2": "The energy to part the interface into two relaxed slabs, with the film still strained.", "shortest_distance_across_A": "The shortest distance between an atom of the substrate and one of the film.", "interface_dipole_eV": "How far joining raises the film's levels against the substrate's, from where a common vacuum level puts them."}, "search": ["the learned potential PET-MAD, with D3's dispersion, relaxed 32 placings, and has a work of separation of 0.98 J/m² for this one", "Mg₂NF ends, before relaxing and in one cell of its face, in Mg, NF at 0.4 Å, Mg at 0.7 Å, Mg at 2.5 Å", "Cu₂HgSiTe₄ ends, before relaxing and in one cell of its face, in Cu, Te₂ at 1.4 Å, HgSi at 2.9 Å (the cut goes through a plane of Cu₂, and leaves it partly filled, with Cu)"], "other_endings": [], "bonding": "shortest distance across 1.96 Å (Cu–N, the film's atom first); contacts within 1.17 times their covalent radii and 0.7 Å of both atoms' shortest: Cu–N 2.9 per nm² at 1.96 Å, Te–Mg 5.8 per nm² at 3.00 Å", "structure": {"cell_A": [[4.156, 4.156, 0.0], [-4.156, 4.156, 0.0], [0.0, 0.0, 57.6]], "symbols": "Mg N F Mg Mg N F Mg Mg N F Mg Mg N F Mg Mg N F Mg Mg N F Mg Mg N F Mg Mg N F Mg Mg N F Mg Mg N F Mg Mg N F Mg Mg N F Mg Mg N F Mg Mg N F Mg Mg N F Mg Mg N F Mg Cu Te Te Hg Si Te Te Cu Cu Te Te Hg Si Te Te Cu Cu Te Te Hg Si Te Te Cu Cu Te Te Hg Si Te Te Cu", "substrate_atoms": 64, "positions_from_the_learned_potential_A": [[2.07, 2.08, 7.26], [2.07, 4.16, 7.6], [-0.0, 6.23, 7.33], [4.15, 4.15, 7.85], [2.08, 4.16, 9.69], [4.15, 4.16, 10.07], [-2.08, 6.23, 10.12], [-0.0, 2.08, 10.46], [4.16, 4.16, 12.2], [-0.0, 6.23, 12.57], [2.08, 4.16, 12.57], [2.08, 2.08, 12.94], [-0.0, 6.23, 14.7], [2.08, 2.08, 15.06], [4.16, 4.16, 15.06], [-2.08, 4.16, 15.43], [2.08, 2.08, 17.19], [2.08, 4.16, 17.56], [-0.0, 6.23, 17.56], [0.0, 0.0, 17.93], [2.08, 4.16, 19.69], [4.16, 4.16, 20.06], [2.08, 2.08, 20.06], [0.0, 2.08, 20.43], [-4.16, 4.16, 22.17], [-0.02, 6.24, 22.54], [2.08, 4.16, 22.52], [-2.08, 6.23, 22.89], [0.03, 6.25, 24.7], [-2.08, 6.23, 25.05], [-4.15, 4.16, 25.1], [-2.05, 4.08, 25.36], [2.07, 6.23, 7.26], [-2.08, 4.16, 7.6], [-0.0, 2.08, 7.33], [-0.0, 4.15, 7.85], [-2.08, 4.16, 9.69], [-0.0, 4.16, 10.07], [2.08, 6.23, 10.12], [-0.0, 6.23, 10.46], [-0.0, 4.16, 12.2], [-0.0, 2.08, 12.57], [-2.08, 4.16, 12.57], [-2.08, 2.08, 12.94], [-0.0, 2.08, 14.7], [2.08, 6.23, 15.06], [-0.0, 4.16, 15.06], [2.08, 4.16, 15.43], [2.08, 6.23, 17.19], [-2.08, 4.16, 17.56], [-0.0, 2.08, 17.56], [0.0, 4.16, 17.93], [-2.08, 4.16, 19.69], [-0.0, 4.16, 20.06], [2.08, 6.23, 20.06], [0.0, 6.23, 20.43], [0.0, 4.16, 22.19], [0.02, 2.07, 22.55], [-2.07, 4.16, 22.52], [-2.08, 2.08, 22.88], [-0.02, 2.07, 24.7], [-2.08, 2.08, 24.95], [0.0, 4.16, 24.98], [2.06, 4.23, 25.36], [-2.02, 2.08, 50.34], [-0.24, 6.49, 50.27], [0.36, 1.82, 50.27], [0.06, 4.15, 48.72], [-4.1, 4.15, 48.54], [2.26, 4.17, 46.93], [-2.15, 4.14, 46.94], [-2.03, 6.23, 45.5], [-2.03, 2.08, 45.49], [0.06, 2.24, 44.05], [0.05, 6.06, 44.06], [-4.09, 4.15, 42.39], [0.06, 4.15, 42.39], [-1.85, 4.16, 40.73], [1.97, 4.16, 40.73], [-2.03, 2.08, 39.29], [-2.03, 6.24, 39.29], [0.06, 6.39, 37.85], [0.05, 1.91, 37.85], [0.06, 4.15, 36.18], [-4.1, 4.15, 36.18], [2.3, 4.16, 34.52], [-2.18, 4.16, 34.52], [-2.03, 6.23, 33.08], [-2.03, 2.08, 33.08], [0.05, 2.25, 31.64], [0.05, 6.07, 31.64], [-4.11, 4.16, 29.97], [0.05, 4.16, 29.97], [-1.86, 4.04, 28.35], [1.96, 4.28, 28.35], [-2.06, 6.24, 27.0]], "relaxed_positions_A": [[2.07, 2.08, 7.26], [2.07, 4.16, 7.6], [-0.0, 6.23, 7.33], [4.15, 4.15, 7.85], [2.08, 4.16, 9.69], [4.15, 4.16, 10.07], [-2.08, 6.23, 10.12], [-0.0, 2.08, 10.46], [4.16, 4.16, 12.2], [0.0, 6.23, 12.57], [2.08, 4.16, 12.57], [2.08, 2.08, 12.94], [0.0, 6.23, 14.7], [2.08, 2.08, 15.06], [4.16, 4.16, 15.06], [-2.08, 4.16, 15.43], [2.08, 2.08, 17.19], [2.08, 4.16, 17.56], [0.0, 6.23, 17.56], [0.0, 0.0, 17.93], [2.08, 4.16, 19.69], [4.16, 4.16, 20.06], [2.08, 2.08, 20.06], [0.0, 2.08, 20.43], [-4.16, 4.16, 22.18], [-0.02, 6.24, 22.56], [2.08, 4.15, 22.55], [-2.08, 6.23, 22.91], [0.03, 6.25, 24.71], [-2.08, 6.23, 25.08], [-4.15, 4.16, 25.12], [-2.05, 4.08, 25.38], [2.07, 6.23, 7.26], [-2.08, 4.16, 7.6], [-0.0, 2.08, 7.33], [-0.0, 4.15, 7.85], [-2.08, 4.16, 9.69], [-0.0, 4.16, 10.07], [2.08, 6.23, 10.12], [-0.0, 6.23, 10.46], [0.0, 4.16, 12.2], [0.0, 2.08, 12.57], [-2.08, 4.16, 12.57], [-2.08, 2.08, 12.94], [0.0, 2.08, 14.7], [2.08, 6.23, 15.06], [0.0, 4.16, 15.06], [2.08, 4.16, 15.43], [2.08, 6.23, 17.19], [-2.08, 4.16, 17.56], [0.0, 2.08, 17.56], [0.0, 4.16, 17.93], [-2.08, 4.16, 19.69], [0.0, 4.16, 20.06], [2.08, 6.23, 20.06], [0.0, 6.23, 20.43], [0.0, 4.16, 22.19], [0.02, 2.07, 22.56], [-2.07, 4.16, 22.55], [-2.08, 2.08, 22.89], [-0.02, 2.07, 24.72], [-2.08, 2.08, 24.96], [0.0, 4.16, 25.01], [2.06, 4.23, 25.38], [-2.02, 2.08, 50.35], [-0.25, 6.49, 50.28], [0.36, 1.82, 50.28], [0.05, 4.15, 48.73], [-4.11, 4.15, 48.56], [2.26, 4.18, 46.94], [-2.15, 4.15, 46.95], [-2.03, 6.24, 45.51], [-2.03, 2.09, 45.51], [0.05, 2.24, 44.06], [0.04, 6.07, 44.07], [-4.1, 4.15, 42.4], [0.05, 4.16, 42.4], [-1.86, 4.16, 40.74], [1.97, 4.16, 40.74], [-2.03, 2.08, 39.3], [-2.03, 6.24, 39.3], [0.05, 6.4, 37.86], [0.04, 1.91, 37.86], [0.06, 4.15, 36.19], [-4.1, 4.16, 36.19], [2.3, 4.16, 34.53], [-2.19, 4.16, 34.54], [-2.03, 6.24, 33.09], [-2.03, 2.09, 33.09], [0.05, 2.25, 31.66], [0.05, 6.08, 31.66], [-4.11, 4.16, 30.01], [0.05, 4.16, 30.0], [-1.86, 4.05, 28.37], [1.96, 4.27, 28.37], [-2.06, 6.23, 27.03]], "largest_force_eV_per_A": 0.029}, "notes_on_the_results": {"known_limit": "Our DFT code often warns that a k-mesh, which is shifted off Γ, lacks the crystal's symmetry. For 107 bulk crystals with that warning, the HSE06 gaps were within 0.1 eV of VASP's. Its effect on the slabs is untested. ", "warnings": ["Cu₂HgSiTe₄'s bare levels, and so the dipole, are those of its partly filled plane, and may be far from a real surface's. So may the line-up, where the crystals hardly bond.", "Alone, the slab of Cu₂HgSiTe₄ has rearranged, moving an atom of Cu by 1.4 Å. Its bare levels are that slab's, and the work is measured against it."]}, "run_times": ["structure search with the learned potential PET-MAD and D3 (96 atoms): 142 s on 16 vCPUs (AMD EPYC).", "r²SCAN+rVV10 potentials and edges of a bulk crystal in our DFT code, 2 runs (8 atoms): 4 to 10 s each on 16 vCPUs (AMD EPYC).", "HSE06 band edges of a bulk crystal in our DFT code, 2 runs (8 atoms): 4 to 24 s each on 16 vCPUs (AMD EPYC).", "r²SCAN+rVV10 relaxation of a slab in our DFT code, 3 runs (32 to 96 atoms): 52 to 971 s each on 16 vCPUs (AMD EPYC, Intel Xeon).", "r²SCAN+rVV10 single point of a slab in our DFT code, 3 runs (32 to 96 atoms): 18 to 280 s each on 16 vCPUs (AMD EPYC, Intel Xeon)."]}